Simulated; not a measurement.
{"formula": "FrHg5Cl11", "space_group": "C2/m", "property": "Bader charges", "method": {"name": "r²SCAN+rVV10, with Bader's analysis of the density", "program": "our DFT code", "known_error": "In our tests on over 100 crystals, our DFT code's and VASP's mean charges of an element differed by 0.01 e in the median, and by about 0.3 e at most, in perchlorates, where our DFT code's match a calculation with all the electrons."}, "notes": ["Sites are numbered by element in the order of the structure's list, and are given only where an element's atoms differ by 0.05 e or more.", "A Bader charge is not an oxidation state: in a salt it's usually smaller, and in an alloy it also counts how the atoms share the space.", "Our own script averages the atoms' charges, and gives any maximum of the density on a bond between two like atoms of a non-metal or metalloid to those atoms.", "The values leave out spin–orbit coupling.", "The remaining notes are on the crystal's structure and ground state.", "Nearly all the compounds of Fr from which the hull is built are copies of like elements' compounds, so a missing competing phase is likelier than usual.", "The gap of a halide in r²SCAN+rVV10 is typically 25 to 35% too narrow, by our tests."], "structure": {"cell": {"a": 11.724, "b": 14.019, "c": 6.698, "beta": 119.76}, "sites": [["Fr", "2a", 0, 0, 0], ["Hg", "2b", 0, 0.5, 0], ["Hg", "8j", 0.1862, 0.1706, 0.6857], ["Cl", "2c", 0, 0, 0.5], ["Cl", "4i", 0.3472, 0, 0.6092], ["Cl", "8j", 0.0768, 0.2259, 0.3056], ["Cl", "8j", 0.2027, 0.3752, 0.9289]], "relaxed_in": "r²SCAN+rVV10", "starting_structure": "a guess, made by putting other elements into another crystal's structure, with its cell estimated from like compounds, by learned potentials and a fit to DFT's volumes"}, "values": {"mean_charges_e": {"Fr": 0.88, "Hg": 0.9, "Cl": -0.49}, "charges_of_unlike_sites_e": {"Cl1": -0.7, "Cl2": -0.45, "Cl3": -0.48, "Cl4": -0.46}, "mean_basin_volumes_Å3": {"Fr": 38.7, "Hg": 22.2, "Cl": 29.5}}, "ground_state": {"method": "r²SCAN+rVV10", "program": "our DFT code", "energy_above_hull_meV_per_atom": 0, "magnetic_order": "none"}, "run_times": {"this_property": ["Our DFT code, r²SCAN+rVV10 single point with Bader charges (17 atoms, 90 k-points): 35 s on 16 vCPUs (Intel Xeon)."]}}